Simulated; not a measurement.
{"series": "Sb clusters on Ru(0001)", "what_changes": "the number of atoms", "about": "These values are gathered from the members' own records, and the series may have further members that aren't given here. A pair of members is compared in the methods that have both. The methods disagree on it if two put it in opposite orders, each by more than any stated margin, and it's otherwise too close to tell if one is within that margin. Signs are counted likewise. A percentage is null where the mean size is within the margin. Agreement between methods doesn't show that they're right.", "quantities": [{"quantity": "binding of the last atom, against a lone adatom, in eV", "methods_and_checks": ["Slab DFT in our DFT code, on the lowest flat and heaped clusters that a search with learned potentials and DFT found. Each semilocal method relaxed those, and any hybrid's or VASP's values are single points. A positive binding is a gain. One that breaks or much stretches a bond of the slab counts as reacted, and is used only where no other was found, or where most clusters react. A cluster is heaped if an atom sits on top of others, or stands over 1.2 Å above one and clearly further from the slab, so an upright one counts. Any other is called flat, and can be tilted, puckered or even three-dimensional. Either may be a saddle. This method missed our own marks against measurements. In r²SCAN+rVV10, dimers' binding on metals had a median error of 47% (0.09 eV; always guessing the measured median gives 34%), too strong in 6 of 14, with the right sign in 10 of 11 changes over 0.1 eV. Lone atoms' binding, nearly all on metals, had a median error of 26% (0.53 eV; always guessing the measured median gives 15%), too strong in 21 of 26, with the right sign in 48 of 62 changes over 0.1 eV. Whether the flat cluster of six is the lower gave the observed wetting in 50 of 59 pairs, and wrongly said 'wets' in 9 and 'does not wet' in 0, while guessing that metals alone are wetted gets 50. No nitride, silica or passivated face was among these. The search can miss a form's lowest cluster, and the slab, its mesh or a sheet's cell can be too small. A search of twice the effort from another seed, on 25 random pairs whose surface mostly stays intact, ended over 0.1 eV lower for 8 of 129 structures and as much higher for 1 (by at most 1.2 eV, or 11% of that one's binding against free atoms). It found 6 forms that the first hadn't, and missed 3. With a denser mesh (and a metal one layer thicker) or a wider sheet, the binding per atom of 12 clusters of four against free atoms moved by at most 0.09 eV (2%). Heaped less flat moved by at most 0.11 eV (10% of its mean size), but for one case whose new search missed the lowest heap, by 2.0 eV."], "members": [{"member": "2 atoms", "r²SCAN+rVV10": 0.04, "RPBE": 0.04, "PBEsol": 0.09}, {"member": "3 atoms", "r²SCAN+rVV10": 0.09, "RPBE": 0.06, "PBEsol": 0.12}, {"member": "4 atoms", "note": "Its own record lists doubts.", "r²SCAN+rVV10": -0.05, "RPBE": -0.08, "PBEsol": 0.0}, {"member": "5 atoms", "note": "Its own record lists doubts.", "r²SCAN+rVV10": -0.07, "RPBE": -0.11, "PBEsol": -0.03}, {"member": "6 atoms", "note": "Its own record lists doubts.", "r²SCAN+rVV10": -0.23, "RPBE": -0.26, "PBEsol": -0.16}], "agreement": {"margin": 0.05, "all methods": {"on_each_member's_sign": {"agree": 2, "disagree": 0, "too_close_to_tell": 3}, "on_each_pair's_order": {"agree": 8, "disagree": 0, "too_close_to_tell": 2}}, "RPBE against r²SCAN+rVV10": {"on_each_member's_sign": {"agree": 3, "disagree": 0, "too_close_to_tell": 2}, "on_each_pair's_order": {"agree": 8, "disagree": 0, "too_close_to_tell": 2}, "mean_difference": -0.026, "mean_absolute_difference_as_percent_of_the_mean_size": 27.1, "mean_absolute_difference_in_changes_between_members_as_percent_of_their_mean_size": 10.7}, "PBEsol against r²SCAN+rVV10": {"on_each_member's_sign": {"agree": 2, "disagree": 0, "too_close_to_tell": 3}, "on_each_pair's_order": {"agree": 8, "disagree": 0, "too_close_to_tell": 2}, "mean_difference": 0.048, "mean_absolute_difference_as_percent_of_the_mean_size": 50.0, "mean_absolute_difference_in_changes_between_members_as_percent_of_their_mean_size": 12.0}}}, {"quantity": "heaped less flat, for the whole cluster (positive if flat is lower), in eV", "methods_and_checks": ["Slab DFT in our DFT code, on the lowest flat and heaped clusters that a search with learned potentials and DFT found. Each semilocal method relaxed those, and any hybrid's or VASP's values are single points. A positive binding is a gain. One that breaks or much stretches a bond of the slab counts as reacted, and is used only where no other was found, or where most clusters react. A cluster is heaped if an atom sits on top of others, or stands over 1.2 Å above one and clearly further from the slab, so an upright one counts. Any other is called flat, and can be tilted, puckered or even three-dimensional. Either may be a saddle. This method missed our own marks against measurements. In r²SCAN+rVV10, dimers' binding on metals had a median error of 47% (0.09 eV; always guessing the measured median gives 34%), too strong in 6 of 14, with the right sign in 10 of 11 changes over 0.1 eV. Lone atoms' binding, nearly all on metals, had a median error of 26% (0.53 eV; always guessing the measured median gives 15%), too strong in 21 of 26, with the right sign in 48 of 62 changes over 0.1 eV. Whether the flat cluster of six is the lower gave the observed wetting in 50 of 59 pairs, and wrongly said 'wets' in 9 and 'does not wet' in 0, while guessing that metals alone are wetted gets 50. No nitride, silica or passivated face was among these. The search can miss a form's lowest cluster, and the slab, its mesh or a sheet's cell can be too small. A search of twice the effort from another seed, on 25 random pairs whose surface mostly stays intact, ended over 0.1 eV lower for 8 of 129 structures and as much higher for 1 (by at most 1.2 eV, or 11% of that one's binding against free atoms). It found 6 forms that the first hadn't, and missed 3. With a denser mesh (and a metal one layer thicker) or a wider sheet, the binding per atom of 12 clusters of four against free atoms moved by at most 0.09 eV (2%). Heaped less flat moved by at most 0.11 eV (10% of its mean size), but for one case whose new search missed the lowest heap, by 2.0 eV."], "members": [{"member": "4 atoms", "note": "Its own record lists doubts.", "r²SCAN+rVV10": 3.45, "RPBE": 2.93, "PBEsol": 3.23}, {"member": "5 atoms", "note": "Its own record lists doubts.", "r²SCAN+rVV10": 3.23, "RPBE": 2.75, "PBEsol": 2.96}, {"member": "6 atoms", "note": "Its own record lists doubts.", "r²SCAN+rVV10": 3.2, "RPBE": 2.74, "PBEsol": 2.95}], "agreement": {"margin": 0.05, "all methods": {"on_each_member's_sign": {"agree": 3, "disagree": 0}, "on_each_pair's_order": {"agree": 2, "disagree": 0, "too_close_to_tell": 1}}, "RPBE against r²SCAN+rVV10": {"on_each_member's_sign": {"agree": 3, "disagree": 0}, "on_each_pair's_order": {"agree": 2, "disagree": 0, "too_close_to_tell": 1}, "mean_difference": -0.487, "mean_absolute_difference_as_percent_of_the_mean_size": 14.8, "mean_absolute_difference_in_changes_between_members_as_percent_of_their_mean_size": 24.0}, "PBEsol against r²SCAN+rVV10": {"on_each_member's_sign": {"agree": 3, "disagree": 0}, "on_each_pair's_order": {"agree": 2, "disagree": 0, "too_close_to_tell": 1}, "mean_difference": -0.247, "mean_absolute_difference_as_percent_of_the_mean_size": 7.5, "mean_absolute_difference_in_changes_between_members_as_percent_of_their_mean_size": 20.0}}}]}